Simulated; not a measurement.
{"material": "Fm-3m MgO(100) on I-42d MgGeP₂(101)", "family": "junctions of semiconductors and insulators", "design": {"substrate": "MgGeP2", "film": "MgO", "fit": 1}, "method": "One abrupt interface between two stoichiometric slabs in vacuum, at 0 K, with the film strained to the substrate. Indices are on the axes of each space group's standard setting. Each crystal was relaxed beforehand in r²SCAN+rVV10 in VASP. The learned potential PET-MAD ranked its faces and endings, and with D3 chose the arrangement, and but for magnetic metals and some other magnets set the film's thinning and inner displacements and each slab's far face, which DFT holds as they are. r²SCAN+rVV10 in our DFT code (PAW, 480 eV, dipole correction) relaxed up to 6 Å on each side of the interface, and the same atoms of each slab alone, for up to three pairs of endings. The values are those of the pair with the highest work of separation less the cost of its two cuts, which is the potential's less what the bare slabs gain in DFT. Band edges are those of the unstrained bulk crystals in HSE06, plus any spin–orbit shift from r²SCAN in VASP, lined up by the atoms' potentials in each slab's middle, and followed to the interface along any field there.", "check_against_measurements": {"summary": "The valence offsets were compared with published measurements on 103 pairs, whatever face was measured, and the conduction offsets on 40, many of them derived from measured gaps. They were 0.91 and 0.93 eV off (root mean square). Half of the valence offsets were within 0.38 eV, but 19 missed by over 1 eV, and the worst by 3.9 eV. Sorted afterwards, those with a face that is said to be made neutral by a partly filled plane, or with a warning of a field, did no better than predicting no change, and those with a gap of over 6 eV were about 1.2 eV off. The work and the dipole are unchecked. About a fifth of the library was added after this comparison: most of its magnets, ordered alloys and semimetals, every crystal of over 24 atoms, and those with Pr, Nd or a noble gas.", "properties": {"valence offset": {"bar": "missed, with a mean error in a change of 0.92 eV, against a bar of 0.35 and 1.76 for predicting no change", "least_change_taken_as_resolved": "0.95 eV"}, "conduction offset": {"bar": "missed, with a mean error in a change of 0.70 eV, against a bar of 0.35 and 1.42 for predicting no change", "least_change_taken_as_resolved": "0.95 eV"}}}, "known_limit": "Our DFT code often warns that a k-mesh, which is shifted off Γ, lacks the crystal's symmetry. For 107 bulk crystals with that warning, the HSE06 gaps were within 0.1 eV of VASP's. Its effect on the slabs is untested.", "warnings": ["Nothing tests how far the two crystals would react in time, or whether this interface could be grown. Other faces, endings or oxygen contents can give very different values."], "caution": "Some of these results are doubtful; see the notes after them.", "substrate": {"formula": "MgGeP2", "space_group": "I-42d", "lattice_lengths_A": [5.746, 5.746, 10.588], "face": "(101)", "cells_in_the_ending": 2, "outer_planes_before_relaxing": "P, Mg₂ at 0.6 Å, P₂ at 1.4 Å, Ge₂ at 1.9 Å", "on_the_relaxed_bare_face": "each element's outermost atom lies at a depth of 0.0 Å for P, 0.7 Å for Mg and 1.4 Å for Ge", "hse06_gap_eV": 2.09, "r2scan_rvv10_gap_without_spin_orbit_coupling_eV": 1.67, "spin_orbit_coupling_included": true, "bare_ionisation_energy_eV": 5.21, "bare_electron_affinity_eV": 3.12}, "film": {"formula": "MgO", "space_group": "Fm-3m", "lattice_lengths_A": [4.185, 4.185, 4.185], "face": "(100)", "cells_in_the_ending": 1, "outer_planes_before_relaxing": "MgO, MgO at 2.1 Å", "on_the_relaxed_bare_face": "each element's outermost atom lies at a depth of 0.0 Å for O and 0.0 Å for Mg", "note": "The lattice lengths are the unstrained crystal's, and the bare levels the strained film's.", "hse06_gap_eV": 6.69, "r2scan_rvv10_gap_without_spin_orbit_coupling_eV": 5.78, "spin_orbit_coupling_included": false, "bare_ionisation_energy_eV": 6.28, "bare_electron_affinity_eV": -0.42}, "fit": "8 cells of MgO(100) on 2 of MgGeP₂(101), with [03-1] along [1-1-1], in 69.2 Å² and 208 atoms; the film is strained by +1.8% and −2.9% in the plane and +0.5% along its normal", "values": {"valence_offset_eV": -2.43, "conduction_offset_eV": 2.18, "work_of_separation_J_per_m2": 0.7, "shortest_distance_across_A": 2.01, "interface_dipole_eV": -1.36, "alignment": "straddling (type I), with the lower conduction edge in MgGeP₂ and the higher valence edge in MgGeP₂"}, "standard_errors": {}, "definitions": {"valence_offset_eV": "The film's valence edge less the substrate's.", "conduction_offset_eV": "The film's conduction edge less the substrate's.", "work_of_separation_J_per_m2": "The energy to part the interface into two relaxed slabs, with the film still strained.", "shortest_distance_across_A": "The shortest distance between an atom of the substrate and one of the film.", "interface_dipole_eV": "How far joining raises the film's levels against the substrate's, from where a common vacuum level puts them."}, "search": ["the learned potential PET-MAD, with D3's dispersion, relaxed 32 placings, and has a work of separation of 0.74 J/m² for this one", "MgGeP₂(101) is made neutral by a partly filled outer plane, and ends, before relaxing and in 2 cells of its face, in P, Mg₂ at 0.6 Å, P₂ at 1.4 Å, Ge₂ at 1.9 Å", "MgO ends, before relaxing and in one cell of its face, in MgO, MgO at 2.1 Å"], "other_endings": [], "bonding": "shortest distance across 2.01 Å (O–Mg, the film's atom first); contacts within 1.17 times their covalent radii and 0.7 Å of both atoms' shortest: O–Mg 2.9 per nm² at 2.01–2.07 Å, Mg–P 2.9 per nm² at 2.71–2.84 Å", "structure": {"cell_A": [[2.873, 6.023, 0.0], [-8.619, 6.023, 0.0], [0.0, 0.0, 51.84]], "symbols": "P Mg Mg P P Ge Ge P P Ge Ge P P Mg Mg P P Mg Mg P P Ge Ge P P Ge Ge P P Mg Mg P P Mg Mg P P Ge Ge P P Ge Ge P P Mg Mg P P Mg Mg P P Ge Ge P P Ge Ge P P Mg Mg P Mg O Mg O Mg O Mg O Mg O Mg O Mg O Mg O Mg O Mg O Mg O Mg O Mg O Mg O Mg O Mg O Mg O Mg O Mg O Mg O Mg O Mg O Mg O Mg O Mg O Mg O Mg O Mg O Mg O Mg O Mg O Mg O Mg O Mg O Mg O Mg O Mg O Mg O Mg O Mg O Mg O Mg O Mg O Mg O Mg O Mg O Mg O Mg O Mg O Mg O Mg O Mg O Mg O Mg O Mg O Mg O Mg O Mg O Mg O Mg O Mg O Mg O Mg O Mg O Mg O Mg O Mg O Mg O Mg O Mg O Mg O Mg O", "substrate_atoms": 64, "positions_from_the_learned_potential_A": [[-2.07, 8.14, 6.71], [-5.14, 4.64, 7.44], [0.6, 4.22, 7.88], [-3.88, 7.11, 7.67], [1.48, 6.62, 7.75], [-5.67, 8.78, 8.03], [-0.26, 8.1, 8.36], [-1.82, 4.09, 8.8], [-4.32, 10.55, 8.9], [-2.87, 6.07, 9.62], [0.09, 0.32, 9.55], [-7.05, 8.14, 9.97], [-1.48, 7.76, 10.25], [-2.92, 9.78, 10.86], [-0.05, 3.87, 10.89], [-4.18, 5.6, 11.49], [1.68, 5.72, 11.45], [-5.75, 7.52, 12.14], [0.0, 7.52, 12.14], [-4.31, 9.45, 12.93], [-1.44, 3.43, 12.93], [-5.75, 11.22, 13.41], [-2.87, 5.2, 13.41], [-1.61, 7.04, 14.04], [-7.36, 7.04, 14.04], [-2.87, 8.89, 14.67], [0.0, 2.87, 14.67], [1.44, 4.63, 15.15], [-4.31, 4.63, 15.15], [-5.75, 6.57, 15.93], [0.0, 6.57, 15.93], [-4.14, 8.41, 16.56], [-1.26, 2.39, 16.56], [-5.75, 10.26, 17.19], [-2.87, 4.24, 17.19], [-7.18, 6.17, 17.98], [-1.44, 6.17, 17.98], [0.0, 1.91, 18.46], [-2.87, 7.94, 18.46], [-4.48, 3.76, 19.09], [1.26, 3.76, 19.09], [-5.75, 5.61, 19.72], [0.0, 5.61, 19.72], [-1.44, 1.35, 20.2], [-4.31, 7.37, 20.2], [-5.77, 9.29, 21.0], [-2.71, 3.4, 20.8], [-7.09, 5.18, 21.6], [-1.15, 5.14, 21.7], [-0.07, 1.03, 22.35], [-2.9, 6.9, 22.25], [-7.08, 8.9, 23.13], [-1.4, 8.91, 22.62], [0.08, 4.62, 23.64], [-5.71, 4.53, 23.35], [-4.54, 6.36, 24.15], [1.21, 6.55, 24.39], [-5.97, 8.01, 25.01], [-3.05, 2.54, 24.52], [-1.43, 4.02, 25.33], [-3.98, 9.61, 25.27], [-8.24, 5.93, 25.88], [-2.76, 6.09, 25.94], [-2.0, 8.68, 26.03], [-1.45, 1.35, 45.11], [-2.88, 2.86, 45.13], [-2.88, 2.86, 43.02], [-1.45, 1.35, 43.0], [-4.32, 4.36, 40.92], [-2.88, 2.86, 40.9], [-2.88, 2.86, 38.82], [-1.44, 4.36, 38.82], [-1.44, 1.35, 36.71], [-2.88, 2.86, 36.71], [-2.88, 2.86, 34.61], [-1.44, 7.37, 34.61], [-1.45, 1.35, 32.5], [-2.88, 2.85, 32.52], [-2.87, 2.87, 30.39], [-1.43, 1.32, 30.4], [-1.47, 1.37, 28.23], [-2.86, 2.85, 28.37], [-1.45, 4.36, 45.11], [-2.88, 5.87, 45.13], [-2.88, 5.87, 43.02], [-1.45, 4.36, 43.0], [-4.32, 7.37, 40.92], [-2.88, 5.87, 40.9], [-2.88, 5.87, 38.82], [-1.44, 7.37, 38.82], [-1.44, 4.36, 36.71], [-2.88, 5.87, 36.71], [-2.88, 5.87, 34.61], [-4.32, 4.36, 34.61], [-1.44, 4.36, 32.5], [-2.88, 5.87, 32.53], [-2.88, 5.85, 30.41], [-1.45, 4.38, 30.41], [-1.42, 4.31, 28.13], [-2.92, 5.88, 28.02], [-1.45, 7.37, 45.11], [-2.88, 8.88, 45.13], [-2.88, 8.88, 43.02], [-1.45, 7.37, 43.0], [-4.32, 10.39, 40.92], [-2.88, 8.88, 40.9], [-2.88, 8.88, 38.82], [-4.32, 4.36, 38.82], [-1.44, 7.37, 36.71], [-2.88, 8.88, 36.71], [-2.88, 8.88, 34.61], [-4.32, 7.37, 34.61], [-1.44, 7.36, 32.5], [-2.88, 8.88, 32.53], [-2.89, 8.89, 30.46], [-1.46, 7.35, 30.43], [-1.45, 7.43, 28.3], [-2.96, 8.87, 28.52], [-4.32, 4.36, 45.11], [-5.76, 5.87, 45.13], [-5.76, 5.87, 43.02], [-4.32, 4.36, 43.0], [-7.19, 7.37, 40.92], [-5.76, 5.87, 40.9], [-5.75, 5.87, 38.82], [-4.32, 7.37, 38.82], [-4.32, 4.36, 36.71], [-5.75, 5.87, 36.71], [-5.75, 5.87, 34.61], [-4.32, 10.39, 34.61], [-4.31, 4.37, 32.51], [-5.76, 5.87, 32.53], [-5.76, 5.86, 30.4], [-4.31, 4.38, 30.43], [-4.36, 4.29, 28.22], [-5.76, 5.87, 28.33], [-4.32, 7.37, 45.11], [-5.76, 8.88, 45.13], [-5.76, 8.88, 43.02], [-4.32, 7.37, 43.0], [1.43, 4.36, 40.92], [-5.76, 8.88, 40.9], [-5.75, 8.88, 38.82], [-4.32, 10.39, 38.82], [-4.32, 7.37, 36.71], [-5.75, 8.88, 36.71], [-5.75, 8.88, 34.61], [-7.19, 7.37, 34.61], [-4.32, 7.36, 32.51], [-5.76, 8.88, 32.52], [-5.76, 8.89, 30.41], [-4.32, 7.35, 30.45], [-4.35, 7.4, 28.35], [-5.76, 8.92, 28.36], [-4.32, 10.39, 45.11], [-5.76, 11.89, 45.13], [-5.76, 11.89, 43.02], [-4.32, 10.39, 43.0], [-1.45, 1.35, 40.92], [-5.76, 11.89, 40.9], [-5.75, 11.89, 38.82], [-7.19, 7.37, 38.82], [-4.32, 10.39, 36.71], [-5.75, 11.89, 36.71], [-5.75, 11.89, 34.61], [1.43, 4.36, 34.61], [-4.32, 10.39, 32.52], [-5.76, 11.9, 32.54], [-5.75, 11.9, 30.47], [-4.35, 10.43, 30.44], [-4.29, 10.35, 28.28], [-5.72, 11.9, 27.88], [-7.19, 7.37, 45.11], [-0.01, 2.86, 45.13], [-0.01, 2.86, 43.02], [-7.19, 7.37, 43.0], [-1.45, 4.36, 40.92], [-0.01, 2.86, 40.9], [-0.01, 2.86, 38.82], [1.43, 4.36, 38.82], [-7.19, 7.37, 36.71], [-0.01, 2.86, 36.71], [-0.01, 2.86, 34.61], [-1.44, 1.35, 34.61], [-7.19, 7.38, 32.5], [-0.01, 2.86, 32.51], [-0.02, 2.86, 30.38], [-7.21, 7.36, 30.41], [-7.14, 7.43, 28.26], [0.01, 2.83, 28.33], [1.43, 4.36, 45.11], [-0.01, 5.87, 45.13], [-0.01, 5.87, 43.02], [1.43, 4.36, 43.0], [-1.45, 7.37, 40.92], [-0.01, 5.87, 40.9], [-0.01, 5.87, 38.82], [-1.44, 1.35, 38.82], [1.43, 4.36, 36.71], [-0.01, 5.87, 36.71], [-0.01, 5.87, 34.61], [-1.44, 4.36, 34.61], [1.42, 4.37, 32.5], [-0.01, 5.87, 32.52], [-0.02, 5.86, 30.37], [1.44, 4.39, 30.4], [1.4, 4.34, 28.27], [-0.0, 5.87, 28.3]], "relaxed_positions_A": [[-2.07, 8.14, 6.71], [-5.14, 4.64, 7.44], [0.6, 4.22, 7.88], [-3.88, 7.11, 7.67], [1.48, 6.62, 7.75], [-5.67, 8.78, 8.03], [-0.26, 8.1, 8.36], [-1.82, 4.09, 8.8], [-4.32, 10.55, 8.9], [-2.87, 6.07, 9.62], [0.09, 0.32, 9.55], [-7.05, 8.14, 9.97], [-1.48, 7.76, 10.25], [-2.92, 9.78, 10.86], [-0.05, 3.87, 10.89], [-4.18, 5.6, 11.49], [1.68, 5.72, 11.45], [-5.75, 7.52, 12.14], [0.0, 7.52, 12.14], [-4.31, 9.45, 12.93], [-1.44, 3.43, 12.93], [-5.75, 11.22, 13.41], [-2.87, 5.2, 13.41], [-1.61, 7.04, 14.04], [-7.36, 7.04, 14.04], [-2.87, 8.89, 14.67], [0.0, 2.87, 14.67], [1.44, 4.63, 15.15], [-4.31, 4.63, 15.15], [-5.75, 6.57, 15.93], [0.0, 6.57, 15.93], [-4.14, 8.41, 16.56], [-1.26, 2.39, 16.56], [-5.75, 10.26, 17.19], [-2.87, 4.24, 17.19], [-7.18, 6.17, 17.98], [-1.44, 6.17, 17.98], [0.0, 1.91, 18.46], [-2.87, 7.94, 18.46], [-4.48, 3.76, 19.09], [1.26, 3.76, 19.09], [-5.75, 5.61, 19.72], [0.0, 5.61, 19.72], [-1.44, 1.35, 20.2], [-4.31, 7.37, 20.2], [-5.76, 9.3, 21.0], [-2.71, 3.4, 20.79], [-7.08, 5.18, 21.61], [-1.17, 5.15, 21.69], [-0.07, 1.03, 22.35], [-2.92, 6.89, 22.26], [-7.09, 8.91, 23.11], [-1.39, 8.88, 22.61], [0.04, 4.6, 23.63], [-5.69, 4.51, 23.34], [-4.54, 6.34, 24.16], [1.2, 6.52, 24.38], [-6.0, 7.98, 25.01], [-3.06, 2.49, 24.52], [-1.45, 4.0, 25.32], [-3.96, 9.58, 25.26], [-8.23, 5.94, 25.92], [-2.79, 6.06, 25.98], [-2.03, 8.67, 26.03], [-1.46, 1.35, 45.19], [-2.9, 2.86, 45.21], [-2.9, 2.86, 43.1], [-1.46, 1.35, 43.08], [-4.33, 4.37, 41.0], [-2.9, 2.86, 40.98], [-2.89, 2.86, 38.9], [-1.46, 4.37, 38.9], [-1.46, 1.35, 36.79], [-2.89, 2.86, 36.79], [-2.89, 2.86, 34.69], [-1.46, 7.38, 34.69], [-1.46, 1.36, 32.58], [-2.89, 2.85, 32.57], [-2.89, 2.87, 30.45], [-1.44, 1.33, 30.45], [-1.48, 1.38, 28.3], [-2.88, 2.86, 28.41], [-1.46, 4.36, 45.19], [-2.9, 5.87, 45.21], [-2.9, 5.87, 43.1], [-1.46, 4.36, 43.08], [-4.33, 7.38, 41.0], [-2.9, 5.87, 40.98], [-2.89, 5.87, 38.9], [-1.46, 7.38, 38.9], [-1.46, 4.37, 36.79], [-2.89, 5.87, 36.79], [-2.89, 5.87, 34.69], [-4.33, 4.37, 34.69], [-1.45, 4.37, 32.57], [-2.89, 5.87, 32.59], [-2.89, 5.85, 30.5], [-1.46, 4.38, 30.45], [-1.43, 4.31, 28.22], [-2.92, 5.88, 28.04], [-1.46, 7.38, 45.19], [-2.9, 8.88, 45.21], [-2.9, 8.88, 43.1], [-1.46, 7.38, 43.08], [-4.33, 10.39, 41.0], [-2.9, 8.88, 40.98], [-2.89, 8.88, 38.9], [-4.33, 4.37, 38.9], [-1.46, 7.38, 36.79], [-2.89, 8.88, 36.79], [-2.89, 8.88, 34.69], [-4.33, 7.38, 34.69], [-1.45, 7.37, 32.58], [-2.9, 8.88, 32.59], [-2.9, 8.89, 30.52], [-1.47, 7.35, 30.48], [-1.45, 7.43, 28.37], [-2.96, 8.87, 28.56], [-4.33, 4.36, 45.19], [-5.77, 5.87, 45.21], [-5.77, 5.87, 43.1], [-4.33, 4.36, 43.08], [-7.21, 7.38, 41.0], [-5.77, 5.87, 40.98], [-5.77, 5.87, 38.9], [-4.33, 7.38, 38.9], [-4.33, 4.37, 36.79], [-5.77, 5.87, 36.79], [-5.77, 5.87, 34.69], [-4.33, 10.39, 34.69], [-4.33, 4.37, 32.58], [-5.77, 5.87, 32.59], [-5.77, 5.86, 30.46], [-4.32, 4.38, 30.48], [-4.37, 4.3, 28.29], [-5.77, 5.88, 28.38], [-4.33, 7.38, 45.19], [-5.77, 8.88, 45.21], [-5.77, 8.88, 43.1], [-4.33, 7.38, 43.08], [1.41, 4.37, 41.0], [-5.77, 8.88, 40.98], [-5.77, 8.88, 38.9], [-4.33, 10.39, 38.9], [-4.33, 7.38, 36.79], [-5.77, 8.88, 36.79], [-5.77, 8.88, 34.69], [-7.2, 7.38, 34.69], [-4.34, 7.37, 32.58], [-5.77, 8.89, 32.58], [-5.77, 8.89, 30.47], [-4.33, 7.35, 30.5], [-4.36, 7.41, 28.41], [-5.77, 8.92, 28.4], [-4.33, 10.39, 45.19], [-5.77, 11.89, 45.21], [-5.77, 11.89, 43.1], [-4.33, 10.39, 43.08], [-1.46, 1.35, 41.0], [-5.77, 11.89, 40.98], [-5.77, 11.89, 38.9], [-7.2, 7.38, 38.9], [-4.33, 10.39, 36.79], [-5.77, 11.89, 36.79], [-5.77, 11.89, 34.69], [1.41, 4.37, 34.69], [-4.33, 10.39, 32.59], [-5.77, 11.9, 32.6], [-5.77, 11.9, 30.55], [-4.36, 10.43, 30.49], [-4.3, 10.35, 28.36], [-5.73, 11.9, 27.9], [-7.21, 7.38, 45.19], [-0.02, 2.86, 45.21], [-0.02, 2.86, 43.1], [-7.21, 7.38, 43.08], [-1.46, 4.37, 41.0], [-0.02, 2.86, 40.98], [-0.02, 2.86, 38.9], [1.41, 4.37, 38.9], [-7.2, 7.38, 36.79], [-0.02, 2.86, 36.79], [-0.02, 2.86, 34.69], [-1.46, 1.35, 34.69], [-7.2, 7.38, 32.58], [-0.02, 2.86, 32.57], [-0.03, 2.86, 30.44], [-7.22, 7.36, 30.46], [-7.15, 7.43, 28.34], [-0.0, 2.83, 28.38], [1.41, 4.36, 45.19], [-0.02, 5.87, 45.21], [-0.02, 5.87, 43.1], [1.41, 4.36, 43.08], [-1.46, 7.38, 41.0], [-0.02, 5.87, 40.98], [-0.02, 5.87, 38.9], [-1.46, 1.35, 38.9], [1.41, 4.37, 36.79], [-0.02, 5.87, 36.79], [-0.02, 5.87, 34.69], [-1.46, 4.37, 34.69], [1.41, 4.37, 32.58], [-0.02, 5.87, 32.58], [-0.03, 5.87, 30.43], [1.43, 4.39, 30.45], [1.39, 4.34, 28.32], [-0.01, 5.87, 28.35]], "largest_force_eV_per_A": 0.073}, "notes_on_the_results": {"warnings": ["MgGeP₂'s bare levels, and so the dipole, are those of its partly filled plane, and may be far from a real surface's. So may the line-up, where the crystals hardly bond.", "The joined cell has rearranged, moving an atom of P in MgGeP₂ by 1.3 Å, and another search could end elsewhere.", "Alone, the slab of MgGeP₂ has rearranged, moving an atom of P by 1.3 Å, much as in the joined cell. Its bare levels are that slab's, and the work is measured against it."]}, "run_times": ["structure search with the learned potential PET-MAD and D3 (208 atoms): 354 s on 16 vCPUs (AMD EPYC).", "r²SCAN+rVV10 potentials and edges of a bulk crystal in our DFT code, 2 runs (2 to 8 atoms): 5 to 6 s each on 16 vCPUs (AMD EPYC, Intel Xeon).", "HSE06 band edges of a bulk crystal in our DFT code, 2 runs (2 to 8 atoms): 4 to 10 s each on 16 vCPUs (AMD EPYC).", "r²SCAN+rVV10 relaxation of a slab in our DFT code, 3 runs (64 to 208 atoms): 80 to 866 s each on 16 vCPUs (AMD EPYC, Intel Xeon).", "r²SCAN+rVV10 single point of a slab in our DFT code, 3 runs (64 to 208 atoms): 24 to 360 s each on 16 vCPUs (AMD EPYC, Intel Xeon)."]}